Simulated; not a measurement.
{"property": "nucleation of a metal on a surface: a small cluster, flat against heaped", "metal": "Re", "atoms": 4, "substrate": "Cu(111)", "series": ["Re clusters on Cu(111), by the number of atoms", "Clusters of 4 atoms on Cu(111), by the metal", "Clusters of 4 Re atoms, by the substrate"], "slab": "The slab was cut from the bulk crystal, and its lowest 32 atoms are held. Its cell has 64 atoms.", "method": "Plane-wave PAW DFT, with a dipole correction, a 3×3 k-mesh and 0.15 eV of Gaussian smearing, from which the energies are extrapolated to none. r²SCAN+rVV10 (cutoff 450 eV) chose the structures. RPBE (420 eV) and PBEsol (420 eV) relaxed those again wherever they give a value, with no wider search. Each of these has its own lattice constant. In the DFT code each final energy had a search for lower electronic states with collinear spins, which doesn't try every magnetic order. There is no spin–orbit, zero-point or thermal term, and no vibrations were calculated. The free atom is in each method's lowest state, which needn't be the real atom's.", "search": "The learned potentials PET-MAD-S v1.6.0 and PET-OMat-S v1.0.0 (with D3) relaxed 200 random, grown and altered starts, and any that split or came within 4.3 Å of its periodic image was dropped. r²SCAN+rVV10 at 450 eV on a 2×2 k-mesh shifted off Γ began to relax 7 of their low structures, and went on with 4, of which 2 had the full settings. A potential also chose some of the relaxations' steps, but every structure here ends on DFT's own forces (at most 0.06 eV/Å, or 0.08 in the other relaxed methods).", "definitions": "A cluster is heaped if an atom sits on top of others, or stands over 1.2 Å above one and clearly further from the slab, so an upright one counts. Any other is called flat, and can be tilted, puckered or even three-dimensional. Either may be a saddle. One under which a bond of the slab has parted counts apart, as reacted. Reactions, alloying and defects weren't searched for. But for their difference, the energies are of the lower of flat and heaped, and a positive binding is a gain.", "known_errors": "This method missed our own marks against measurements. In r²SCAN+rVV10, dimers' binding on metals had a median error of 47% (0.09 eV; always guessing the measured median gives 34%), too strong in 6 of 14, with the right sign in 10 of 11 changes over 0.1 eV. Lone atoms' binding, nearly all on metals, had a median error of 26% (0.53 eV; always guessing the measured median gives 15%), too strong in 21 of 26, with the right sign in 48 of 62 changes over 0.1 eV. Whether the flat cluster of six is the lower gave the observed wetting in 50 of 59 pairs, and wrongly said 'wets' in 9 and 'does not wet' in 0, while guessing that metals alone are wetted gets 50. No nitride, silica or passivated face was among these. A search of twice the effort from another seed, on 25 random pairs of this sort, ended over 0.1 eV lower for 8 of 129 structures and as much higher for 1 (by at most 1.2 eV, or 11% of that one's binding against free atoms). It found 6 forms that the first hadn't, and missed 3. With a denser mesh (and a metal one layer thicker) or a wider sheet, the binding per atom of 12 clusters of four against free atoms moved by at most 0.09 eV (2%). Heaped less flat moved by at most 0.11 eV (10% of its mean size), but for one case whose new search missed the lowest heap, by 2.0 eV.", "energies_eV": {"heaped less flat, for the whole cluster (positive if flat is lower)": {"r²SCAN+rVV10": 1.78, "RPBE": 1.31, "PBEsol": 1.67}, "binding per atom, against lone adatoms": {"r²SCAN+rVV10": 2.25, "RPBE": 2.37, "PBEsol": 2.86}, "binding of the last atom, against a lone adatom": {"r²SCAN+rVV10": 3.54, "RPBE": 3.71, "PBEsol": 4.37}, "energy per atom over the bulk metal": {"r²SCAN+rVV10": 2.58, "RPBE": 2.39, "PBEsol": 2.6}, "binding per atom, against free atoms": {"r²SCAN+rVV10": 5.38, "RPBE": 4.65, "PBEsol": 6.18}, "binding against two clusters, of 2 and 2 atoms": {"r²SCAN+rVV10": 4.17, "RPBE": 4.05, "PBEsol": 4.43}}, "agreement_on_the_sign": {"heaped less flat, for the whole cluster (positive if flat is lower)": "all 3 methods agree", "binding per atom, against lone adatoms": "all 3 methods agree"}, "structures_in_r²SCAN+rVV10": {"surface_cell_ang": [[10.07, 0.0], [5.04, 8.72]], "flat": {"shape": "planar", "raised_atoms": 0, "distances_between_neighbours_ang": [2.31, 2.31, 2.33, 2.33, 3.28, 3.28], "each_atom's_nearest_in_the_slab_ang": ["Cu 2.52, Cu 2.59, Cu 2.63", "Cu 2.52, Cu 2.60, Cu 2.63", "Cu 2.52, Cu 2.60, Cu 2.62", "Cu 2.52, Cu 2.60, Cu 2.63"], "heights_over_the_clean_slab's_highest_atom_but_H_ang": [2.06, 2.06, 2.06, 2.06], "largest_move_of_a_slab_atom_but_H_ang": 0.18, "bader_charge_e": 0.26, "atoms'_Hirshfeld_moments_muB": [0.7, -0.7, 0.7, -0.7], "moment_of_the_cell_muB": 0.0, "work_function_eV": 4.49, "binding_within_the_cluster_lifted_off_and_frozen_eV": 11.64, "binding_of_that_frozen_cluster_to_the_slab_eV": 9.89, "distance_to_its_periodic_image_ang": 7.0, "atoms_from_its_middle_ang": ["Re 1.17 -1.16 0.00", "Re -1.17 -1.15 0.00", "Re -1.16 1.16 0.00", "Re 1.17 1.15 0.00"], "nearest_slab_atoms_ang": ["Cu -1.29 0.00 -2.23", "Cu 1.31 0.00 -2.23", "Cu 0.00 -2.24 -2.05", "Cu 0.01 2.24 -2.06", "Cu -2.51 2.21 -1.99", "Cu -2.52 -2.20 -1.99", "Cu 2.52 2.21 -1.99", "Cu 2.53 -2.20 -1.99"]}, "heaped": {"shape": "three-dimensional", "raised_atoms": 1, "distances_between_neighbours_ang": [2.27, 2.28, 2.34, 2.35, 2.68, 2.85], "each_atom's_nearest_in_the_slab_ang": ["Cu 4.02", "Cu 2.45, Cu 2.69, Cu 2.75", "Cu 2.45, Cu 2.66, Cu 2.75", "Cu 2.46, Cu 2.50, Cu 2.75, Cu 2.77"], "heights_over_the_clean_slab's_highest_atom_but_H_ang": [3.87, 2.04, 2.03, 1.96], "largest_move_of_a_slab_atom_but_H_ang": 0.22, "bader_charge_e": 0.35, "atoms'_Hirshfeld_moments_muB": [-0.3, 0.5, 0.5, -0.2], "moment_of_the_cell_muB": 0.6, "work_function_eV": 4.0, "binding_within_the_cluster_lifted_off_and_frozen_eV": 11.59, "binding_of_that_frozen_cluster_to_the_slab_eV": 8.17, "distance_to_its_periodic_image_ang": 7.9, "atoms_from_its_middle_ang": ["Re 0.63 0.00 1.39", "Re 0.43 1.34 -0.44", "Re 0.43 -1.34 -0.44", "Re -1.49 0.00 -0.51"], "nearest_slab_atoms_ang": ["Cu 1.12 2.26 -2.60", "Cu 1.12 -2.30 -2.59", "Cu -2.87 -0.03 -2.55", "Cu -0.21 -0.02 -2.66", "Cu -1.47 2.11 -2.27", "Cu -1.47 -2.15 -2.26", "Cu 2.25 -0.03 -2.28"]}}, "lone_adatom": {"binding_against_the_free_atom_eV": {"r²SCAN+rVV10": 3.13, "RPBE": 2.28, "PBEsol": 3.32}, "in_r²SCAN+rVV10": {"each_atom's_nearest_in_the_slab_ang": ["Cu 2.47, Cu 2.47, Cu 2.47"], "heights_over_the_clean_slab's_highest_atom_but_H_ang": [1.94], "largest_move_of_a_slab_atom_but_H_ang": 0.06, "bader_charge_e": 0.16, "atoms'_Hirshfeld_moments_muB": [4.0], "moment_of_the_cell_muB": 4.8, "work_function_eV": 4.37}}, "free_atom's_unpaired_electrons": {"r²SCAN+rVV10": 5.0, "RPBE": 5.0, "PBEsol": 5.0}, "bulk_metal_cohesive_energy_eV": {"r²SCAN+rVV10": 7.96, "RPBE": 7.04, "PBEsol": 8.79}, "clean_slab_in_r²SCAN+rVV10": {"work_function_eV": 4.93}, "other_runs": "Those of the lone adatom, the clean slab and the other references are in this pair's record of two atoms, and each smaller cluster's in its own.", "run_times": ["search for a cluster's structures on the learned potential PET-MAD-S v1.6.0 (68 atoms): 580 s on 8 vCPUs (AMD EPYC).", "search for a cluster's structures on the learned potential PET-OMat-S v1.0.0 (68 atoms): 519 s on 8 vCPUs (AMD EPYC).", "r²SCAN+rVV10 points of a first look at a cluster (first steps chosen on PET-MAD-S v1.6.0, corrected to them), in the DFT code, 5 runs (68 atoms): 182 to 749 s each on 8 vCPUs (AMD EPYC, AMD EPYC 9755, Intel Xeon).", "r²SCAN+rVV10 points of a first look at a cluster (first steps chosen on PET-OMat-S v1.0.0, corrected to them), in the DFT code, 2 runs (68 atoms): 323 to 677 s each on 8 vCPUs (AMD EPYC, Intel Xeon).", "r²SCAN+rVV10 points that relax a cluster (first steps chosen on PET-MAD-S v1.6.0, corrected to them), in the DFT code, 2 runs (68 atoms): 581 to 781 s each on 8 vCPUs (AMD EPYC 9755).", "r²SCAN+rVV10 points that relax a cluster, with the search for lower states (first steps chosen on PET-OMat-S v1.0.0, corrected to them), in the DFT code (68 atoms): 2,191 s on 16 vCPUs (Intel Xeon).", "r²SCAN+rVV10 points that relax a cluster, with the search for lower states (first steps chosen on PET-MAD-S v1.6.0, corrected to them), in the DFT code (68 atoms): 1,158 s on 16 vCPUs (AMD EPYC).", "RPBE points that relax a cluster, with the search for lower states (first steps chosen on PET-OMat-S v1.0.0, corrected to them), in the DFT code (68 atoms): 1,317 s on 16 vCPUs (Intel Xeon).", "PBEsol points that relax a cluster, with the search for lower states (first steps chosen on PET-OMat-S v1.0.0, corrected to them), in the DFT code (68 atoms): 1,263 s on 16 vCPUs (AMD EPYC 9755).", "r²SCAN+rVV10 single points of a cluster lifted off its slab, with the search for lower states, in the DFT code, 2 runs (4 atoms): 261 to 337 s each on 8 vCPUs (AMD EPYC 9755).", "RPBE points that relax a cluster, with the search for lower states (first steps chosen on PET-MAD-S v1.6.0, corrected to them), in the DFT code (68 atoms): 1,073 s on 16 vCPUs (AMD EPYC 9755).", "PBEsol points that relax a cluster, with the search for lower states (first steps chosen on PET-MAD-S v1.6.0, corrected to them), in the DFT code (68 atoms): 509 s on 16 vCPUs (Intel Xeon)."]}